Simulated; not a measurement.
{"formula": "CmCoH6", "space_group": "R-3m", "property": "magnetic ground state among collinear orders", "method": {"name": "r²SCAN", "program": "dft", "known_error": "On compounds of Ce, Yb and the actinides in our tests, it told rightly whether a magnet has a net moment or is an antiferromagnet in 29 of 41, and gave moments to 30 of 43 that have no magnetic order."}, "notes": ["The moments are spins alone, and a site's is that within a sphere whose radius is about 0.4 of its atom's shortest bond.", "The values with spin–orbit coupling rest on a further run, with no atom moved and the spins started along c. All the others leave it out.", "Nearly all the compounds of Cm from which the hull is built are copies of like elements' compounds, so a missing competing phase is likelier than usual.", "The gap in r²SCAN is typically 20 to 30% too narrow, by our tests.", "With spin–orbit coupling a gap in r²SCAN is usually too narrow, so it needn't be nearer the real one than the gap without."], "caution": "Some of these results are doubtful; see the notes after them.", "values": {"magnetic_order": "ferromagnetic", "kind_of_order_is_decided_in_this_method": false, "net_moment_μB_per_formula_unit": 7.0, "magnetisation_T": 1.32, "site_moments_μB": {"Cm": 6.47, "Co": 0.09}, "with_spin_orbit": {"sizes_of_spin_moments_μB": {"Cm": 6.29}, "net_spin_moment_μB_per_formula_unit": 6.83}, "without_it_on_the_same_k_points": {"sizes_of_spin_moments_μB": {"Cm": 6.47}, "net_spin_moment_μB_per_formula_unit": 7.0}, "list_of_orders": [{"order": "spins opposed in 2/3 of the Cm–Cm pairs at 4.38 Å and 2/3 at 4.50 Å", "energy_meV_per_magnetic_atom": -0.3}, {"order": "spins opposed in 2/3 of the Cm–Cm pairs at 4.38 Å and 1/3 at 4.50 Å", "energy_meV_per_magnetic_atom": 0.0}, {"order": "parallel spins", "energy_meV_per_magnetic_atom": 0}, {"order": "spins opposed in none of the Cm–Cm pairs at 4.38 Å and all at 4.50 Å", "energy_meV_per_magnetic_atom": 0.2}]}, "structure": {"cell": {"a": 4.378, "c": 11.18}, "sites": [["Cm", "3a", 0, 0, 0], ["Co", "3b", 0, 0, 0.5], ["H", "18h", 0.1671, 0.8329, 0.241]], "relaxed_in": "r²SCAN", "starting_structure": "a guess, made by putting other elements into another crystal's structure, with its cell estimated from like compounds, by learned potentials and a fit to DFT's volumes"}, "ground_state": {"method": "r²SCAN", "program": "dft", "energy_above_hull_meV_per_atom": 0}, "notes_on_the_results": {"notes": ["By their coarse meshes of k-points, the list's energies can be several meV off.", "The lowest orders that were compared lie within 1 meV per magnetic atom of each other, so in this method the crystal would order only below about 10 K, if at all, unless other pairs of spins couple more strongly.", "The magnetic order is undecided, since the lowest states are too close to rank with confidence. One of them has opposed spins and no net moment, and the values are for another.", "No state is clearly lower than this one, of those found from four collinear starts. The list's distances and energies, per Cm, are from rougher runs with fewer k-points, on the structure relaxed from parallel spins. With the full k-points, and relaxed only where that promised a gain, the best other state lies 0.2 meV per Cm lower. That is so slight that parallel spins are shown by convention. The gap depends on the order: in r²SCAN and on the same k-points, another state, with opposed spins and no net moment, has a gap that is 0.67 eV wider."]}}